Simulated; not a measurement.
{"subject": "a clean grain boundary", "material": "MoSi2 (C11b)", "boundary": "(413) twin boundary", "method": "Plane-wave PAW DFT in our DFT code, at 0 K, without vibrations or spin–orbit coupling. The cell is a periodic bicrystal of 96 atoms, with two equivalent boundaries about 12 Å apart. r²SCAN relaxed its atoms (to 0.01 eV/Å, from a shaken start in place of the program's test for saddles) and its third vector, with the other two held at r²SCAN's bulk lattice. The boundary's energy is the bicrystal's excess over the perfect crystal, on the same k-points in the plane. The work of separation is the energy to part one boundary into two faces in the same repeat, so it has no plastic work and no larger reconstruction. The faces are as the cut leaves them, and may keep part of the boundary. r²SCAN relaxed the faces on a coarser mesh, and their energy is on the bicrystal's. The values in PBEsol and RPBE are single points on r²SCAN's structures, scaled evenly to each method's own bulk volume. The bicrystal's mesh has 66 k-points, a Gaussian smearing of 0.15 eV is extrapolated to none, and the smooth cutoff's middle is 450 eV in r²SCAN, 450 eV in PBEsol and 450 eV in RPBE. The search for lower electronic states was on for these energies.", "search": "Potentials only proposed the structures. 3,606 trials, many with annealing, varied the grains' slide and the boundary's number of atoms, in repeats of up to 2 coincidence cells, at the crystal's own composition. Most ran on the learned potential NEP89, and the learned potential PET-MAD ranked the best. The first two searches, which were independent, did not end on the same energy. r²SCAN relaxed 5 candidates, and this is the lowest that ended soundly, or the simplest within 0.003 J/m² plus 0.7% of it. The cut is the weakest that the potential found among 83 flat and wavy ones, with the two weakest compared in r²SCAN.", "lab_check": "Our energies of conducting compounds' boundaries have no lab check, as we found no usable measurement.", "our_tests": "These are of samples from all our crystals. Of 62 boundaries searched again, about three times as long and from other seeds, 4 fell by 3 to 5% in energy and no other by over 1%. In 30, grains 1.7 times as thick changed the energy by 1.3% on average (at most 6.5%), and the excess volume by 0.03 Å (10% of its mean). Relaxing 13 again, with no symmetry and the program's own tolerances and test for saddles, left 12 within 0.5%, while one grain of the other transformed. On six, VASP's r²SCAN was within 3% of our DFT code's in the work of separation, and in the energy within 4%, or 0.003 J/m² for a twin of 0.02.", "doubts": ["Its work of separation is an upper bound, as a larger repeat or a further search may find a weaker cut."], "geometry": {"relation": "The upper grain is the lower one turned by 180° about the boundary's normal.", "disorientation_deg": 43, "lower_grain's_directions": {"x": "[1-1-1]"}, "r²SCAN_lattice_constants_A": [3.202, 3.202, 7.818], "in_series": ["twins by 180° about the boundary's normal"]}, "boundary_energy_J_m2": {"r²SCAN": 2.188, "PBEsol": 2.19, "RPBE": 1.985}, "work_of_separation_J_m2": {"r²SCAN": 3.0, "PBEsol": 3.37, "RPBE": 2.53}, "agreement": "The methods agree on the sign of the boundary's energy, and span 9% of r²SCAN's value. The methods agree on the sign of the work of separation, and span 28% of r²SCAN's value.", "r²SCAN_form": {"about": "A bond joins unlike atoms within 3.28 Å, so any between like atoms go uncounted. An atom is disturbed if its nearest shells, of twelve or more atoms, lie, as a root mean square, over a tenth of the shortest bond from their places in either grain. A hole's radius is the distance from its middle to the nearest nucleus. Counts are for one boundary.", "excess_volume_A3_per_A2": 0.2, "repeat_in_coincidence_cells": 1, "repeat's_area_A2": 53.8, "the_boundary's_plane_is": "no mirror or glide plane", "disturbed_atoms_per_nm2": 42.7, "net_bonds_missing_per_nm2": 13.0, "bonds_cut_in_separation_per_nm2": 22.3, "shortest_distances_A": {"bicrystal": {"Mo–Mo": 2.99, "Mo–Si": 2.46, "Si–Si": 2.34}, "bulk": {"Mo–Mo": 3.2, "Mo–Si": 2.6, "Si–Si": 2.58}}, "roomiest_hole's_radius_A": {"bicrystal": 2.11, "bulk": 1.73}}, "r²SCAN_sites": {"about": "The 12 most disturbed of the boundary's unlike sites, and then the bulk's.", "columns": ["element", "height_over_the_boundary_A", "in_each_repeat", "bonds", "shortest_bond_A", "mean_bond_A", "voronoi_volume_A3", "bader_charge_e"], "rows": [["Si", -0.31, 1, 4, 2.51, 2.73, 14.0, -0.25], ["Si", -0.16, 1, 5, 2.48, 2.53, 12.5, -0.22], ["Si", -0.13, 1, 3, 2.61, 2.65, 15.9, 0.03], ["Si", 0.02, 1, 5, 2.48, 2.74, 13.3, -0.22], ["Si", 1.15, 1, 4, 2.51, 2.61, 14.6, -0.13], ["Si", -1.46, 1, 4, 2.48, 2.58, 13.1, -0.07], ["Mo", 0.4, 1, 9, 2.52, 2.71, 15.5, 0.35], ["Mo", -1.39, 1, 8, 2.46, 2.53, 13.7, 0.05], ["Si", 1.16, 1, 5, 2.54, 2.59, 13.2, -0.1], ["Mo", -0.55, 1, 9, 2.56, 2.69, 15.8, 0.36], ["Si", 1.94, 1, 4, 2.54, 2.59, 13.4, -0.12], ["Si", -1.42, 1, 4, 2.54, 2.58, 13.2, -0.12], ["Mo", "bulk", null, 10, 2.6, 2.61, 13.3, 0.16], ["Si", "bulk", null, 5, 2.6, 2.61, 13.4, -0.08]]}, "r²SCAN_other_forms": [{"repeat_in_coincidence_cells": 1, "boundary_energy_J_m2": 2.344, "excess_volume_A3_per_A2": 0.52}, {"repeat_in_coincidence_cells": 2, "boundary_energy_J_m2": 2.382, "excess_volume_A3_per_A2": 0.36}], "r²SCAN_structure": {"about": "The relaxed bicrystal, in Cartesian Å. One boundary lies at z = 12.11, and the other at about 0.", "cell": [[4.517, 0.0, 0.0], [-1.156, 11.92, 0.0], [0.0, 0.0, 24.221]], "atoms": ["Si 0.50 7.18 0.02", "Mo -0.49 10.08 0.40", "Si 0.80 4.92 1.15", "Si 1.83 8.98 1.16", "Mo 4.06 1.03 1.17", "Si 0.61 11.89 1.87", "Mo 3.00 3.96 1.88", "Si -0.57 7.98 1.94", "Mo 1.75 6.86 2.56", "Si 0.71 2.85 2.58", "Si 2.91 10.82 2.60", "Si -0.50 5.76 3.26", "Si 2.93 1.82 3.28", "Mo 0.63 9.72 3.34", "Si 1.80 4.69 4.06", "Mo 0.67 0.71 4.09", "Si 2.88 8.67 4.13", "Si 0.65 7.58 4.80", "Mo 4.05 3.63 4.81", "Si 1.75 11.59 4.84", "Mo 2.90 6.52 5.54", "Si 1.77 2.54 5.56", "Si -0.48 10.50 5.56", "Si 0.63 5.42 6.29", "Mo 1.77 9.41 6.30", "Si 4.05 1.50 6.31", "Mo 1.78 0.41 7.04", "Si 2.92 4.37 7.05", "Si -0.49 8.34 7.08", "Si 1.79 7.25 7.74", "Si 2.87 11.24 7.77", "Mo 0.64 3.31 7.77", "Mo -0.47 6.20 8.54", "Si 0.66 10.18 8.55", "Si 2.88 2.25 8.56", "Mo 2.95 9.06 9.25", "Si 1.75 5.11 9.30", "Si 0.56 1.23 9.34", "Mo 2.84 0.07 9.93", "Si 0.73 7.97 9.95", "Si 4.07 3.94 10.13", "Si -0.67 11.02 10.65", "Si 2.89 6.92 10.69", "Mo 1.76 3.02 10.72", "Mo 0.66 5.98 11.57", "Si -0.48 8.84 11.80", "Si 1.61 0.82 11.95", "Si 1.62 10.36 11.98", "Si 2.86 4.74 12.13", "Mo 3.85 1.84 12.51", "Si 2.56 7.00 13.26", "Si 1.53 2.94 13.27", "Mo -0.70 10.89 13.28", "Si 2.75 0.03 13.98", "Mo 0.36 7.96 13.99", "Si 3.93 3.94 14.05", "Mo 1.61 5.06 14.67", "Si 2.65 9.07 14.69", "Si 0.46 1.10 14.71", "Si 3.86 6.16 15.37", "Si 0.43 10.10 15.39", "Mo 2.73 2.20 15.45", "Si 1.56 7.23 16.17", "Mo 2.70 11.21 16.20", "Si 0.49 3.25 16.24", "Si 2.72 4.34 16.91", "Mo -0.69 8.29 16.92", "Si 1.61 0.33 16.95", "Mo 0.46 5.40 17.65", "Si 1.59 9.38 17.67", "Si 3.84 1.42 17.68", "Si 2.73 6.50 18.40", "Mo 1.59 2.51 18.41", "Si -0.69 10.42 18.42", "Mo 1.59 11.51 19.15", "Si 0.44 7.55 19.16", "Si 3.85 3.58 19.19", "Si 1.57 4.67 19.85", "Si 0.49 0.68 19.88", "Mo 2.72 8.61 19.88", "Mo 3.83 5.72 20.65", "Si 2.70 1.74 20.66", "Si 0.48 9.67 20.67", "Mo 0.42 2.86 21.36", "Si 1.61 6.81 21.41", "Si 2.80 10.69 21.45", "Mo 0.53 11.85 22.04", "Si 2.63 3.95 22.06", "Si -0.71 7.98 22.24", "Si 4.03 0.90 22.76", "Si 0.47 5.00 22.80", "Mo 1.60 8.90 22.83", "Mo 2.70 5.94 23.68", "Si 3.84 3.08 23.91", "Si 1.75 11.10 24.06", "Si 1.75 1.56 24.09"]}, "notes_on_the_results": {"doubts": ["In r²SCAN the cleaved cell is spin-polarised."]}, "run_times": ["search for the boundary's low forms, on the learned potential NEP89 (in LAMMPS) and the learned potential PET-MAD, 4 runs: 1,056 to 1,369 s each on 16 vCPUs (AMD EPYC).", "r²SCAN relaxation of the bulk, in our DFT code (3 atoms): 138 s on 16 vCPUs (AMD EPYC).", "r²SCAN relaxation of one form of the boundary, with single points of it and of the perfect crystal, in our DFT code, 3 runs (96 atoms): 261 to 417 s each on 16 vCPUs (AMD EPYC).", "r²SCAN relaxation of one form of the boundary, with single points of it and of the perfect crystal, in our DFT code, 2 runs (192 to 198 atoms): 357 to 388 s each on 32 vCPUs (AMD EPYC).", "r²SCAN single points of the bicrystal and the perfect crystal, in our DFT code, 2 runs (96 atoms): 533 to 560 s each on 16 vCPUs (AMD EPYC).", "search for the weakest cut, on the learned potential PET-MAD (96 atoms): 126 s on 16 vCPUs (AMD EPYC).", "r²SCAN relaxation and single point of the cleaved cell, in our DFT code, 2 runs (96 atoms): 778 to 933 s each on 32 vCPUs (AMD EPYC).", "PBEsol relaxation of the bulk, in our DFT code (3 atoms): 99 s on 16 vCPUs (AMD EPYC).", "PBEsol single points of the bicrystal and the perfect crystal, in our DFT code (96 atoms): 526 s on 16 vCPUs (AMD EPYC).", "PBEsol single point of the cleaved cell, in our DFT code (96 atoms): 157 s on 32 vCPUs (AMD EPYC).", "RPBE relaxation of the bulk, in our DFT code (3 atoms): 151 s on 16 vCPUs (AMD EPYC).", "RPBE single points of the bicrystal and the perfect crystal, in our DFT code (96 atoms): 325 s on 16 vCPUs (AMD EPYC).", "RPBE single point of the cleaved cell, in our DFT code (96 atoms): 359 s on 32 vCPUs (AMD EPYC).", "r²SCAN single points of the bicrystal and the perfect crystal, in our DFT code (192 atoms): 1,420 s on 32 vCPUs (AMD EPYC)."]}